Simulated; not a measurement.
{"material": "Pnma PtSi(101) on P2₁/c LaTaO₄(100)", "family": "metals on semiconductors and insulators", "design": {"substrate": "LaTaO4", "film": "PtSi", "fit": 1}, "method": "One abrupt interface between two stoichiometric slabs in vacuum, at 0 K, with the film strained to the substrate. Indices are on the axes of each space group's standard setting. Each crystal was relaxed beforehand in r²SCAN+rVV10 in VASP. The learned potential PET-MAD ranked its faces and endings, and with D3 chose the arrangement, and but for magnetic metals and some other magnets set the film's thinning and inner displacements and each slab's far face, which DFT holds as they are. r²SCAN+rVV10 in our DFT code (PAW, 480 eV, dipole correction) relaxed up to 6 Å on each side of the interface, and the same atoms of each slab alone, for up to three pairs of endings. The values are those of the pair with the highest work of separation less the cost of its two cuts, which is the potential's less what the bare slabs gain in DFT. Band edges are those of the unstrained bulk crystals in HSE06, plus any spin–orbit shift from r²SCAN in VASP, lined up by the atoms' potentials in each slab's middle, and followed to the interface along any field there.", "check_against_measurements": {"summary": "The barriers were compared with published measurements on 249 pairs, whatever face was measured and with a pair's two barriers related by its measured gap, and were 0.45 eV off for electrons and 0.53 for holes (root mean square), with the largest misses on wide gaps. Their differences between two substrates under one metal beat predicting none, though for electrons only narrowly without the gaps of over 5 eV, but those between two metals on one substrate didn't: they were 0.44 eV off against 0.38, though 70% of those measured at 0.2 eV or more had the right sign. The works were compared with those of 62 pairs, mostly from liquid drops on ceramics or glass and then raised by 28% (the median by which the solid metals' calculated surface energies exceed their liquids' measured surface tensions), and were 0.76 J/m² too high on average, most of all on nitrides, SiC and diamond, and their differences were worse than predicting none (1.04 against 0.54 J/m²). The dipole is unchecked. Where two metals' barriers were calculated to differ by 0.65 eV or more, the measured difference was typically a third of that, so a ranking of metals is the calculation's, and may not hold in real contacts. The 25 electron barriers that were calculated at 0.6 eV or less, with 1.5 eV or more for holes, were 0.5 eV too low on average. About a fifth of the library was added after this comparison: most of its magnets, ordered alloys and semimetals, every crystal of over 24 atoms, and those with Pr, Nd or a noble gas. Eleven electron barriers with those metals, seven of them Cr's, were then 0.77 eV off, or 0.43 without Cr on BN, which was 2.2 eV too low. Three more were stopped unfinished.", "properties": {"electron barrier": {"bar": "missed, with an error in a change of substrate of 0.63 eV, against a bar of 0.40 and 1.31 for predicting no change", "least_change_taken_as_resolved": "0.65 eV"}, "hole barrier": {"bar": "missed, with an error in a change of substrate of 0.80 eV, against a bar of 0.40 and 1.71 for predicting no change", "least_change_taken_as_resolved": "0.8 eV"}}, "failed": {"a barrier's change between two metals on one substrate": "an error of 0.44 eV, against a bar of 0.40 and 0.38 for predicting no change", "work of separation": "an error in a change of 1.04 J/m², against a bar of 0.45 and 0.54 for predicting no change"}}, "known_limit": "Against measurements of liquid metals on crystals with a gap, this method's works of separation did worse than predicting no change. They are those of ideal, clean faces, and can be many times the measured ones, above all on diamond, SiC and nitrides.", "warnings": ["Nothing tests how far the two crystals would react in time, or whether this interface could be grown. Other faces, endings or oxygen contents can give very different values."], "substrate": {"formula": "LaTaO4", "space_group": "P2_1/c", "lattice_lengths_A": [7.617, 5.561, 7.799], "face": "(100)", "cells_in_the_ending": 1, "outer_planes_before_relaxing": "La₂O₂, O₂ at 0.3 Å, Ta₂O₂ at 1.6 Å, O₂ at 2.5 Å", "on_the_relaxed_bare_face": "each element's outermost atom lies at a depth of 0.0 Å for O, 0.6 Å for La and 1.4 Å for Ta", "hse06_gap_eV": 5.0, "r2scan_rvv10_gap_without_spin_orbit_coupling_eV": 3.98, "spin_orbit_coupling_included": true, "bare_ionisation_energy_eV": 7.08, "bare_electron_affinity_eV": 2.08}, "film": {"formula": "PtSi", "space_group": "Pnma", "lattice_lengths_A": [5.611, 3.606, 5.932], "face": "(101)", "cells_in_the_ending": 1, "outer_planes_before_relaxing": "Pt₂Si, Si at 0.9 Å, Si at 1.7 Å, Pt₂Si at 2.5 Å", "on_the_relaxed_bare_face": "each element's outermost atom lies at a depth of 0.0 Å for Si and 0.6 Å for Pt", "note": "The lattice lengths are the unstrained crystal's, and the bare levels the strained film's.", "bare_work_function_eV": 5.04}, "fit": "3 cells of PtSi(101) on 2 of LaTaO₄(100), with [10-1] along [001], in 86.7 Å² and 216 atoms; the film is strained by +2.8% and −4.5% in the plane and +0.3% along its normal", "values": {"electron_barrier_eV": 2.27, "hole_barrier_eV": 2.73, "work_of_separation_J_per_m2": 0.98, "shortest_distance_across_A": 1.65, "interface_dipole_eV": 0.69}, "standard_errors": {}, "definitions": {"electron_barrier_eV": "The substrate's conduction edge less the Fermi level.", "hole_barrier_eV": "The Fermi level less the substrate's valence edge.", "work_of_separation_J_per_m2": "The energy to part the interface into two relaxed slabs, with the film still strained.", "shortest_distance_across_A": "The shortest distance between an atom of the substrate and one of the film.", "interface_dipole_eV": "How far joining raises the film's levels against the substrate's, from where a common vacuum level puts them."}, "search": ["the learned potential PET-MAD, with D3's dispersion, relaxed 32 placings, and has a work of separation of 1.04 J/m² for this one", "LaTaO₄ ends, before relaxing and in one cell of its face, in La₂O₂, O₂ at 0.3 Å, Ta₂O₂ at 1.6 Å, O₂ at 2.5 Å", "PtSi ends, before relaxing and in one cell of its face, in Pt₂Si, Si at 0.9 Å, Si at 1.7 Å, Pt₂Si at 2.5 Å"], "other_endings": [], "bonding": "shortest distance across 1.65 Å (Si–O, the film's atom first); contacts within 1.17 times their covalent radii and 0.7 Å of both atoms' shortest: Si–O 1.2 per nm² at 1.65 Å, Pt–La 6.9 per nm² at 3.19–3.80 Å, Si–La 1.2 per nm² at 3.40 Å", "structure": {"cell_A": [[0.0, 7.799, 0.0], [-11.122, 0.0, 0.0], [0.0, 0.0, 48.0]], "symbols": "O O La La O O Ta Ta O O O O O O O O Ta Ta O O La La O O O O La La O O Ta Ta O O O O O O O O Ta Ta O O La La O O O O La La O O Ta Ta O O O O O O O O Ta Ta O O La La O O O O La La O O Ta Ta O O O O O O O O Ta Ta O O La La O O O O La La O O Ta Ta O O O O O O O O Ta Ta O O La La O O O O La La O O Ta Ta O O O O O O O O Ta Ta O O La La O O Pt Pt Si Si Si Si Pt Pt Pt Pt Si Si Si Si Pt Pt Pt Pt Si Si Si Si Pt Pt Pt Pt Si Si Si Si Pt Pt Pt Pt Si Si Si Si Pt Pt Pt Pt Si Si Si Si Pt Pt Pt Pt Si Si Si Si Pt Pt Pt Pt Si Si Si Si Pt Pt Pt Pt Si Si Si Si Pt Pt", "substrate_atoms": 144, "positions_from_the_learned_potential_A": [[-5.52, 1.83, 7.06], [-2.82, 5.72, 7.06], [-1.46, 3.58, 7.67], [-1.32, 7.48, 7.68], [-2.72, 1.55, 7.37], [-5.62, 5.45, 7.37], [-4.25, 1.71, 8.48], [-4.09, 5.61, 8.48], [-4.59, 7.57, 8.57], [-3.75, 3.67, 8.58], [-2.33, 6.16, 9.51], [-0.45, 2.25, 9.5], [-3.22, 1.47, 10.21], [-5.12, 5.38, 10.22], [-0.92, 0.03, 11.11], [-1.86, 3.93, 11.11], [-1.29, 5.82, 11.13], [-1.49, 1.92, 11.12], [-2.73, 6.1, 12.39], [-0.06, 2.2, 12.39], [-4.05, 4.0, 12.43], [-4.29, 0.1, 12.43], [-0.09, 5.78, 12.73], [-2.69, 1.88, 12.73], [-5.47, 0.25, 14.48], [-2.87, 4.15, 14.48], [-1.51, 2.03, 14.77], [-1.27, 5.93, 14.77], [-2.84, 7.74, 14.82], [-5.51, 3.84, 14.82], [-4.26, 0.18, 16.08], [-4.08, 4.08, 16.08], [-4.64, 6.01, 16.09], [-3.7, 2.11, 16.09], [-2.31, 4.61, 16.93], [-0.47, 0.71, 16.93], [-3.25, 7.71, 17.74], [-5.09, 3.81, 17.74], [-0.92, 6.32, 18.58], [-1.86, 2.42, 18.58], [-1.3, 4.35, 18.59], [-1.48, 0.45, 18.59], [-2.73, 4.59, 19.85], [-0.06, 0.69, 19.85], [-4.05, 2.49, 19.9], [-4.29, 6.39, 19.9], [-0.09, 4.27, 20.19], [-2.69, 0.37, 20.19], [-5.47, 6.54, 21.94], [-2.87, 2.64, 21.94], [-1.51, 0.52, 22.24], [-1.27, 4.42, 22.24], [-2.84, 6.23, 22.29], [-5.51, 2.33, 22.29], [-4.28, 6.51, 23.56], [-4.08, 2.59, 23.58], [-4.63, 4.52, 23.58], [-3.7, 0.6, 23.54], [-2.32, 3.07, 24.41], [-0.5, 7.03, 24.36], [-3.25, 6.24, 25.25], [-5.12, 2.28, 25.18], [-0.92, 4.82, 26.02], [-1.91, 0.89, 26.16], [-1.31, 2.89, 26.15], [-1.44, 6.8, 25.99], [-2.85, 3.1, 27.22], [-11.1, 7.01, 27.16], [-4.08, 1.07, 27.36], [-4.38, 4.85, 27.12], [-0.09, 2.85, 27.63], [-2.61, 6.48, 27.74], [-11.08, 1.83, 7.06], [-8.38, 5.72, 7.06], [-7.02, 3.58, 7.67], [-6.89, 7.48, 7.68], [-8.28, 1.55, 7.37], [-0.06, 5.45, 7.37], [-9.81, 1.71, 8.48], [-9.65, 5.61, 8.48], [-10.15, 7.57, 8.57], [-9.31, 3.67, 8.58], [-7.9, 6.16, 9.51], [-6.01, 2.25, 9.5], [-8.78, 1.47, 10.21], [-10.68, 5.38, 10.22], [-6.49, 0.03, 11.11], [-7.42, 3.93, 11.11], [-6.85, 5.82, 11.13], [-7.05, 1.92, 11.12], [-8.29, 6.1, 12.39], [-5.62, 2.2, 12.39], [-9.61, 4.0, 12.43], [-9.85, 0.1, 12.43], [-5.65, 5.78, 12.73], [-8.25, 1.88, 12.73], [-11.03, 0.25, 14.48], [-8.43, 4.15, 14.48], [-7.07, 2.03, 14.77], [-6.83, 5.93, 14.77], [-8.4, 7.74, 14.82], [-11.07, 3.84, 14.82], [-9.82, 0.18, 16.08], [-9.64, 4.08, 16.08], [-10.2, 6.01, 16.09], [-9.26, 2.11, 16.09], [-7.87, 4.61, 16.93], [-6.03, 0.71, 16.93], [-8.81, 7.71, 17.74], [-10.65, 3.81, 17.74], [-6.48, 6.32, 18.58], [-7.42, 2.42, 18.58], [-6.86, 4.35, 18.59], [-7.04, 0.45, 18.59], [-8.29, 4.59, 19.85], [-5.62, 0.69, 19.85], [-9.61, 2.49, 19.9], [-9.85, 6.39, 19.9], [-5.65, 4.27, 20.19], [-8.25, 0.37, 20.19], [-11.03, 6.54, 21.94], [-8.43, 2.64, 21.94], [-7.07, 0.52, 22.24], [-6.83, 4.42, 22.24], [-8.4, 6.23, 22.29], [-11.07, 2.33, 22.29], [-9.79, 6.47, 23.54], [-9.65, 2.57, 23.58], [-10.22, 4.5, 23.54], [-9.27, 0.59, 23.54], [-7.89, 3.09, 24.39], [-6.05, 7.0, 24.38], [-8.82, 6.16, 25.17], [-10.7, 2.23, 25.18], [-6.55, 4.82, 26.05], [-7.45, 0.93, 26.08], [-6.91, 2.86, 26.12], [-7.06, 6.78, 26.14], [-8.42, 3.11, 27.24], [-5.49, 6.99, 27.18], [-9.62, 1.04, 27.33], [-9.89, 4.94, 27.29], [-5.66, 2.8, 27.59], [-8.28, 6.7, 27.59], [-2.35, 7.49, 40.81], [-0.49, 3.61, 40.76], [-0.49, 5.99, 40.94], [-0.49, 1.31, 40.12], [-2.34, 3.42, 39.33], [-2.33, 6.59, 38.66], [-2.35, 1.17, 38.34], [-0.47, 5.12, 38.35], [-2.33, 3.51, 36.84], [-0.5, 7.41, 36.78], [-0.48, 1.97, 36.67], [-0.49, 5.12, 35.94], [-2.34, 7.18, 35.22], [-2.35, 2.51, 34.48], [-2.33, 4.86, 34.36], [-0.49, 1.01, 34.31], [-2.37, 7.2, 32.87], [-0.42, 3.32, 32.73], [-0.57, 5.69, 32.47], [-0.55, 1.0, 31.82], [-2.34, 3.04, 31.09], [-2.34, 6.42, 29.38], [-2.39, 0.78, 30.36], [-0.81, 4.83, 30.29], [-6.06, 7.49, 40.81], [-4.2, 3.61, 40.76], [-4.2, 5.99, 40.94], [-4.2, 1.31, 40.12], [-6.05, 3.42, 39.33], [-6.04, 6.59, 38.66], [-6.06, 1.17, 38.34], [-4.18, 5.12, 38.35], [-6.04, 3.51, 36.84], [-4.2, 7.41, 36.78], [-4.19, 1.97, 36.67], [-4.2, 5.12, 35.94], [-6.05, 7.18, 35.22], [-6.09, 2.52, 34.48], [-6.04, 4.89, 34.38], [-4.25, 1.01, 34.32], [-6.13, 7.14, 32.8], [-4.25, 3.33, 32.77], [-4.2, 5.72, 32.55], [-4.14, 1.02, 31.87], [-5.97, 3.22, 30.88], [-5.93, 6.18, 30.32], [-5.89, 0.83, 30.38], [-3.87, 4.81, 30.38], [-9.76, 7.49, 40.81], [-7.91, 3.61, 40.76], [-7.91, 5.99, 40.94], [-7.91, 1.31, 40.12], [-9.76, 3.42, 39.33], [-9.74, 6.59, 38.66], [-9.77, 1.17, 38.34], [-7.89, 5.12, 38.35], [-9.75, 3.51, 36.84], [-7.91, 7.41, 36.78], [-7.9, 1.97, 36.67], [-7.9, 5.12, 35.94], [-9.76, 7.18, 35.22], [-9.75, 2.52, 34.47], [-9.75, 4.87, 34.38], [-7.93, 0.96, 34.31], [-9.81, 7.11, 32.8], [-7.88, 3.26, 32.83], [-7.94, 5.64, 32.53], [-7.8, 1.06, 31.77], [-9.76, 3.19, 30.94], [-9.86, 6.2, 30.4], [-9.75, 0.83, 30.45], [-7.9, 4.72, 30.39]], "relaxed_positions_A": [[-5.52, 1.83, 7.06], [-2.82, 5.72, 7.06], [-1.46, 3.58, 7.67], [-1.32, 7.48, 7.68], [-2.72, 1.55, 7.37], [-5.62, 5.45, 7.37], [-4.25, 1.71, 8.48], [-4.09, 5.61, 8.48], [-4.59, 7.57, 8.57], [-3.75, 3.67, 8.58], [-2.33, 6.16, 9.51], [-0.45, 2.25, 9.5], [-3.22, 1.47, 10.21], [-5.12, 5.38, 10.22], [-0.92, 0.03, 11.11], [-1.86, 3.93, 11.11], [-1.29, 5.82, 11.13], [-1.49, 1.92, 11.12], [-2.73, 6.1, 12.39], [-0.06, 2.2, 12.39], [-4.05, 4.0, 12.43], [-4.29, 0.1, 12.43], [-0.09, 5.78, 12.73], [-2.69, 1.88, 12.73], [-5.47, 0.25, 14.48], [-2.87, 4.15, 14.48], [-1.51, 2.03, 14.77], [-1.27, 5.93, 14.77], [-2.84, 7.74, 14.82], [-5.51, 3.84, 14.82], [-4.26, 0.18, 16.08], [-4.08, 4.08, 16.08], [-4.64, 6.01, 16.09], [-3.7, 2.11, 16.09], [-2.31, 4.61, 16.93], [-0.47, 0.71, 16.93], [-3.25, 7.71, 17.74], [-5.09, 3.81, 17.74], [-0.92, 6.32, 18.58], [-1.86, 2.42, 18.58], [-1.3, 4.35, 18.59], [-1.48, 0.45, 18.59], [-2.73, 4.59, 19.85], [-0.06, 0.69, 19.85], [-4.05, 2.49, 19.9], [-4.29, 6.39, 19.9], [-0.09, 4.27, 20.19], [-2.69, 0.37, 20.19], [-5.47, 6.54, 21.94], [-2.87, 2.64, 21.94], [-1.51, 0.52, 22.24], [-1.27, 4.42, 22.24], [-2.84, 6.23, 22.29], [-5.51, 2.33, 22.29], [-4.29, 6.5, 23.54], [-4.07, 2.58, 23.56], [-4.63, 4.52, 23.61], [-3.7, 0.6, 23.56], [-2.31, 3.07, 24.41], [-0.51, 7.02, 24.35], [-3.28, 6.28, 25.26], [-5.1, 2.3, 25.19], [-0.95, 4.82, 26.01], [-1.9, 0.89, 26.12], [-1.3, 2.84, 26.15], [-1.43, 6.77, 25.97], [-2.85, 3.07, 27.23], [-11.09, 7.02, 27.14], [-4.11, 1.04, 27.22], [-4.36, 4.82, 27.04], [-0.1, 2.84, 27.64], [-2.61, 6.51, 27.74], [-11.08, 1.83, 7.06], [-8.38, 5.72, 7.06], [-7.02, 3.58, 7.67], [-6.89, 7.48, 7.68], [-8.28, 1.55, 7.37], [-0.06, 5.45, 7.37], [-9.81, 1.71, 8.48], [-9.65, 5.61, 8.48], [-10.15, 7.57, 8.57], [-9.31, 3.67, 8.58], [-7.9, 6.16, 9.51], [-6.01, 2.25, 9.5], [-8.78, 1.47, 10.21], [-10.68, 5.38, 10.22], [-6.49, 0.03, 11.11], [-7.42, 3.93, 11.11], [-6.85, 5.82, 11.13], [-7.05, 1.92, 11.12], [-8.29, 6.1, 12.39], [-5.62, 2.2, 12.39], [-9.61, 4.0, 12.43], [-9.85, 0.1, 12.43], [-5.65, 5.78, 12.73], [-8.25, 1.88, 12.73], [-11.03, 0.25, 14.48], [-8.43, 4.15, 14.48], [-7.07, 2.03, 14.77], [-6.83, 5.93, 14.77], [-8.4, 7.74, 14.82], [-11.07, 3.84, 14.82], [-9.82, 0.18, 16.08], [-9.64, 4.08, 16.08], [-10.2, 6.01, 16.09], [-9.26, 2.11, 16.09], [-7.87, 4.61, 16.93], [-6.03, 0.71, 16.93], [-8.81, 7.71, 17.74], [-10.65, 3.81, 17.74], [-6.48, 6.32, 18.58], [-7.42, 2.42, 18.58], [-6.86, 4.35, 18.59], [-7.04, 0.45, 18.59], [-8.29, 4.59, 19.85], [-5.62, 0.69, 19.85], [-9.61, 2.49, 19.9], [-9.85, 6.39, 19.9], [-5.65, 4.27, 20.19], [-8.25, 0.37, 20.19], [-11.03, 6.54, 21.94], [-8.43, 2.64, 21.94], [-7.07, 0.52, 22.24], [-6.83, 4.42, 22.24], [-8.4, 6.23, 22.29], [-11.07, 2.33, 22.29], [-9.79, 6.48, 23.52], [-9.65, 2.59, 23.56], [-10.22, 4.5, 23.57], [-9.27, 0.59, 23.55], [-7.88, 3.07, 24.4], [-6.05, 7.0, 24.4], [-8.82, 6.14, 25.16], [-10.67, 2.24, 25.2], [-6.55, 4.8, 26.06], [-7.45, 0.91, 26.1], [-6.92, 2.84, 26.13], [-7.08, 6.76, 26.14], [-8.41, 3.1, 27.27], [-5.52, 6.94, 27.23], [-9.61, 1.03, 27.39], [-9.89, 4.92, 27.19], [-5.65, 2.77, 27.61], [-8.31, 6.69, 27.59], [-2.38, 7.5, 40.87], [-0.52, 3.62, 40.82], [-0.52, 6.0, 41.01], [-0.52, 1.32, 40.19], [-2.38, 3.42, 39.4], [-2.36, 6.6, 38.72], [-2.38, 1.18, 38.41], [-0.5, 5.13, 38.42], [-2.36, 3.52, 36.9], [-0.53, 7.42, 36.84], [-0.51, 1.98, 36.73], [-0.52, 5.12, 36.0], [-2.37, 7.18, 35.28], [-2.37, 2.52, 34.54], [-2.37, 4.86, 34.43], [-0.51, 1.01, 34.38], [-2.38, 7.16, 32.92], [-0.45, 3.33, 32.77], [-0.57, 5.68, 32.49], [-0.58, 1.01, 31.88], [-2.36, 3.06, 31.13], [-2.35, 6.43, 29.36], [-2.4, 0.77, 30.43], [-0.85, 4.87, 30.31], [-6.09, 7.5, 40.87], [-4.23, 3.62, 40.82], [-4.23, 6.0, 41.01], [-4.23, 1.32, 40.19], [-6.08, 3.42, 39.4], [-6.07, 6.6, 38.72], [-6.09, 1.18, 38.41], [-4.21, 5.13, 38.42], [-6.07, 3.52, 36.9], [-4.24, 7.42, 36.84], [-4.22, 1.98, 36.73], [-4.23, 5.12, 36.0], [-6.08, 7.18, 35.28], [-6.09, 2.51, 34.55], [-6.08, 4.87, 34.46], [-4.24, 1.01, 34.38], [-6.13, 7.09, 32.87], [-4.28, 3.34, 32.78], [-4.22, 5.7, 32.55], [-4.16, 1.03, 31.9], [-6.12, 3.12, 31.07], [-5.89, 6.13, 30.23], [-5.99, 0.76, 30.51], [-3.83, 4.87, 30.37], [-9.79, 7.5, 40.87], [-7.94, 3.62, 40.82], [-7.94, 6.0, 41.01], [-7.94, 1.32, 40.19], [-9.79, 3.42, 39.4], [-9.77, 6.6, 38.72], [-9.8, 1.18, 38.41], [-7.92, 5.13, 38.42], [-9.78, 3.52, 36.9], [-7.94, 7.42, 36.84], [-7.93, 1.98, 36.73], [-7.93, 5.12, 36.0], [-9.79, 7.18, 35.28], [-9.78, 2.51, 34.55], [-9.78, 4.86, 34.47], [-7.94, 0.94, 34.4], [-9.8, 7.07, 32.87], [-7.93, 3.28, 32.93], [-7.95, 5.62, 32.53], [-7.88, 1.05, 31.89], [-9.71, 3.14, 31.04], [-9.9, 6.18, 30.34], [-9.79, 0.8, 30.56], [-7.89, 4.76, 30.37]], "largest_force_eV_per_A": 0.029}, "run_times": ["structure search with the learned potential PET-MAD and D3 (216 atoms): 478 s on 16 vCPUs (AMD EPYC).", "r²SCAN+rVV10 potentials and edges of a bulk crystal in our DFT code (24 atoms): 8 s on 16 vCPUs (AMD EPYC).", "HSE06 band edges of a bulk crystal in our DFT code (24 atoms): 14 s on 60 vCPUs (AMD EPYC).", "r²SCAN+rVV10 relaxation of a slab in our DFT code, 3 runs (72 to 216 atoms): 87 to 1,437 s each on 16 vCPUs (Intel Xeon).", "r²SCAN+rVV10 single point of a slab in our DFT code (216 atoms): 342 s on 60 vCPUs (AMD EPYC).", "r²SCAN+rVV10 single point of a slab in our DFT code, 2 runs (72 to 144 atoms): 217 to 260 s each on 16 vCPUs (Intel Xeon)."]}